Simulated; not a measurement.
{"series": "Core-level shifts of the host's atoms around a guest on a site of Ge next to an interstitial F in germanium", "what_changes": "the guest and the charge, and with them at times the shape or the kind of site", "about": "These values are gathered from the members' own records, and the series may have further members that aren't given here. A pair of members is compared in the methods that have both. The methods disagree on it if two put it in opposite orders, each by more than any stated margin, and it's otherwise too close to tell if one is within that margin. Signs are counted likewise. A percentage is null where the mean size is within the margin. Agreement between methods doesn't show that they're right.", "quantities": [{"quantity": "the Ge 2p shift of the defect's own Ge, or else of the one whose bonds it changes most, or if our count of bonds finds none, of the one within 5.5 Å that has the largest initial-state shift, against its own site in the perfect crystal (or, if it's on none, the mean of the sites), in eV", "methods_and_checks": ["Each is a ΔSCF shift in VASP, with a whole core hole, on r²SCAN's structure in a cell of 216 sites, and is positive for a higher binding energy. A small v is a vacancy. This method missed its lab check: r²SCAN's shifts of hosts' atoms were a mean 56% off those measured for the same bonds at surfaces, at interfaces and in films, mostly too large at charged defects and too small at neutral ones, and its shifts of guests were 89% off. That of Si–H in silicon had the wrong sign, and no metal's line was checked. With one k-point, atoms that should be alike beside a deep defect in silicon can differ in their places and shifts, and the most shifted of them is the one given. This host's narrow gap probably gives it the same error."], "members": [{"member": "Al_Ge–F_i(-2)", "note": "The Ge is on or near a site of its own, 2.4 Å from the nearest part of the defect, and has 3 Ge at 2.41 to 2.47 Å, 1 Al at 2.45 Å and 1 F at 2.81 Å.", "r²SCAN": -0.99, "HSE06": -1.0, "PBEsol": -0.9}, {"member": "Al_Ge–F_i(0)", "note": "The Ge is on or near a site of its own, 2.4 Å from the nearest part of the defect, and has 1 Al at 2.42 Å and 3 Ge at 2.43 to 2.44 Å.", "r²SCAN": -0.42, "HSE06": -0.43, "PBEsol": -0.38}, {"member": "As_Ge–F_i(0)", "note": "The Ge is on or near a site of its own, 2.0 Å from the nearest part of the defect, and has 1 F at 2.02 Å, 3 Ge at 2.45 Å and 1 As at 2.67 Å.", "r²SCAN": 0.26, "HSE06": 0.27, "PBEsol": 0.21}, {"member": "B_Ge–F_i(0)", "note": "The Ge is on or near a site of its own, 2.0 Å from the nearest part of the defect, and has 1 F at 1.97 Å and 3 Ge at 2.42 to 2.43 Å. With the hole the far atoms feel only part of the charge that they do of a hole in the perfect crystal (63% in PBEsol). So some charge may have fallen towards that hole, or another final state may lie close by, and this shift is less sure.", "r²SCAN": 0.82, "HSE06": 0.92, "PBEsol": 0.64}, {"member": "Bi_Ge–F_i(0)", "note": "The Ge is on or near a site of its own, 1.9 Å from the nearest part of the defect, and has 1 F at 1.94 Å, 3 Ge at 2.45 Å and 1 Bi at 2.80 Å.", "r²SCAN": 0.23, "HSE06": 0.24, "PBEsol": 0.2}, {"member": "C_Ge–F_i(+1)", "note": "The Ge is on or near a site of its own, 1.9 Å from the nearest part of the defect, and has 1 F at 1.88 Å, 1 C at 2.03 Å and 2 Ge at 2.49 Å. With the hole the lowest empty level lies only 0.16 eV in PBEsol above the highest filled one, at this k-point, and the far atoms feel only part of the charge that they do of a hole in the perfect crystal (73% in PBEsol). So some charge may have fallen towards that hole, or another final state may lie close by, and this shift is less sure.", "r²SCAN": 1.3, "HSE06": 1.38, "PBEsol": 1.11}, {"member": "C_Ge–F_i(-1)", "note": "The Ge is on or near a site of its own, 2.1 Å from the nearest part of the defect, and has 1 F at 2.11 Å, 1 C at 2.13 Å and 3 Ge at 2.51 to 2.55 Å.", "r²SCAN": 0.13, "HSE06": 0.15, "PBEsol": 0.1}, {"member": "Ga_Ge–F_i(0)", "note": "The Ge is on or near a site of its own, 1.9 Å from the nearest part of the defect, and has 1 F at 1.86 Å and 3 Ge at 2.42 to 2.43 Å.", "r²SCAN": 0.73, "HSE06": 0.77, "PBEsol": 0.6}, {"member": "In_Ge–F_i(0)", "note": "The Ge is on or near a site of its own, 1.8 Å from the nearest part of the defect, and has 1 F at 1.85 Å and 3 Ge at 2.42 to 2.43 Å.", "r²SCAN": 0.67, "HSE06": 0.71, "PBEsol": 0.56}, {"member": "N_Ge–F_i(0)", "note": "The Ge is on or near a site of its own, 2.0 Å from the nearest part of the defect, and has 1 N at 1.96 Å and 3 Ge at 2.44 to 2.54 Å. With the hole the lowest empty level lies only 0.20 eV in PBEsol above the highest filled one, at this k-point. So some charge may have fallen towards that hole, or another final state may lie close by, and this shift is less sure.", "r²SCAN": 0.4, "HSE06": 0.43, "PBEsol": 0.34}, {"member": "P_Ge–F_i(0)", "note": "The Ge is on or near a site of its own, 2.1 Å from the nearest part of the defect, and has 1 F at 2.06 Å, 3 Ge at 2.46 Å and 1 P at 2.62 Å.", "r²SCAN": 0.26, "HSE06": 0.28, "PBEsol": 0.22}, {"member": "S_Ge–F_i(+1)", "note": "The Ge is on or near a site of its own, 1.9 Å from the nearest part of the defect, and has 1 F at 1.90 Å and 3 Ge at 2.46 Å.", "r²SCAN": 0.69, "HSE06": 0.71}, {"member": "S_Ge–F_i(-1)", "note": "The Ge is on or near a site of its own, 1.8 Å from the nearest part of the defect, and has 1 F at 1.85 Å and 3 Ge at 2.42 to 2.47 Å."}, {"member": "Sb_Ge–F_i(0)", "note": "The Ge is on or near a site of its own, 2.6 Å from the nearest part of the defect, and has 3 Ge at 2.43 to 2.46 Å, 1 Sb at 2.62 Å and 1 F at 2.92 Å.", "r²SCAN": 0.09, "HSE06": 0.1, "PBEsol": 0.08}, {"member": "Si_Ge–F_i(+1)", "note": "The Ge is on or near a site of its own, 2.0 Å from the nearest part of the defect, and has 1 F at 1.99 Å and 3 Ge at 2.42 Å. With the hole the far atoms feel only part of the charge that they do of a hole in the perfect crystal (67% in r²SCAN). So some charge may have fallen towards that hole, or another final state may lie close by, and this shift is less sure.", "r²SCAN": 0.96, "HSE06": 1.08}, {"member": "Si_Ge–F_i(-1)", "note": "The Ge is on or near a site of its own, 2.4 Å from the nearest part of the defect, and has 1 Si at 2.41 Å, 3 Ge at 2.43 to 2.48 Å and 1 F at 2.74 Å.", "r²SCAN": -0.41, "HSE06": -0.41}, {"member": "Sn_Ge–F_i(+1)", "note": "The Ge is on or near a site of its own, 1.9 Å from the nearest part of the defect, and has 1 F at 1.88 Å and 3 Ge at 2.42 to 2.43 Å.", "r²SCAN": 0.91, "HSE06": 0.97, "PBEsol": 0.76}, {"member": "Sn_Ge–F_i(-1)", "note": "The Ge is on or near a site of its own, 2.6 Å from the nearest part of the defect, and has 3 Ge at 2.42 to 2.45 Å, 1 Sn at 2.58 Å and 1 F at 2.94 Å.", "r²SCAN": -0.45, "HSE06": -0.46, "PBEsol": -0.41}]}]}